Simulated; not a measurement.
{"material": "Pm-3m LuMg(100) on 4H SiC(11-20)", "family": "metals on semiconductors and insulators", "design": {"substrate": "SiC 4H", "film": "LuMg", "fit": 1}, "method": "One abrupt interface between two stoichiometric slabs in vacuum, at 0 K, with the film strained to the substrate. Indices are on the axes of each space group's standard setting. Each crystal was relaxed beforehand in r²SCAN+rVV10 in VASP. The learned potential PET-MAD ranked its faces and endings, and with D3 chose the arrangement, and but for magnetic metals and some other magnets set the film's thinning and inner displacements and each slab's far face, which DFT holds as they are. r²SCAN+rVV10 in our DFT code (PAW, 480 eV, dipole correction) relaxed up to 6 Å on each side of the interface, and the same atoms of each slab alone, for up to three pairs of endings. The values are those of the pair with the highest work of separation less the cost of its two cuts, which is the potential's less what the bare slabs gain in DFT. Band edges are those of the unstrained bulk crystals in HSE06, plus any spin–orbit shift from r²SCAN in VASP, lined up by the atoms' potentials in each slab's middle, and followed to the interface along any field there.", "check_against_measurements": {"summary": "The barriers were compared with published measurements on 249 pairs, whatever face was measured and with a pair's two barriers related by its measured gap, and were 0.45 eV off for electrons and 0.53 for holes (root mean square), with the largest misses on wide gaps. Their differences between two substrates under one metal beat predicting none, though for electrons only narrowly without the gaps of over 5 eV, but those between two metals on one substrate didn't: they were 0.44 eV off against 0.38, though 70% of those measured at 0.2 eV or more had the right sign. The works were compared with those of 62 pairs, mostly from liquid drops on ceramics or glass and then raised by 28% (the median by which the solid metals' calculated surface energies exceed their liquids' measured surface tensions), and were 0.76 J/m² too high on average, most of all on nitrides, SiC and diamond, and their differences were worse than predicting none (1.04 against 0.54 J/m²). The dipole is unchecked. Where two metals' barriers were calculated to differ by 0.65 eV or more, the measured difference was typically a third of that, so a ranking of metals is the calculation's, and may not hold in real contacts. The 25 electron barriers that were calculated at 0.6 eV or less, with 1.5 eV or more for holes, were 0.5 eV too low on average. About a fifth of the library was added after this comparison: most of its magnets, ordered alloys and semimetals, every crystal of over 24 atoms, and those with Pr, Nd or a noble gas. Eleven electron barriers with those metals, seven of them Cr's, were then 0.77 eV off, or 0.43 without Cr on BN, which was 2.2 eV too low. Three more were stopped unfinished.", "properties": {"electron barrier": {"bar": "missed, with an error in a change of substrate of 0.63 eV, against a bar of 0.40 and 1.31 for predicting no change", "least_change_taken_as_resolved": "0.65 eV"}, "hole barrier": {"bar": "missed, with an error in a change of substrate of 0.80 eV, against a bar of 0.40 and 1.71 for predicting no change", "least_change_taken_as_resolved": "0.8 eV"}}, "failed": {"a barrier's change between two metals on one substrate": "an error of 0.44 eV, against a bar of 0.40 and 0.38 for predicting no change", "work of separation": "an error in a change of 1.04 J/m², against a bar of 0.45 and 0.54 for predicting no change"}}, "known_limit": "Against measurements of liquid metals on crystals with a gap, this method's works of separation did worse than predicting no change. They are those of ideal, clean faces, and can be many times the measured ones, above all on diamond, SiC and nitrides. Where our DFT code holds a lanthanide's 4f shell in the core, it uses pslibrary's PAW files with an added f projector. That projector was set by agreement with VASP, so a repeat in VASP isn't wholly independent.", "warnings": ["The 4f electrons of Lu are held in the core, as for a trivalent atom, by pslibrary's PAW files with an added f projector that was set by agreement with VASP.", "Nothing tests how far the two crystals would react in time, or whether this interface could be grown. Other faces, endings or oxygen contents can give very different values."], "substrate": {"formula": "SiC", "space_group": "P6_3mc (4H)", "lattice_lengths_A": [3.074, 3.074, 10.063], "face": "(11-20)", "cells_in_the_ending": 1, "outer_planes_before_relaxing": "Si₄C₄, Si₄C₄ at 1.5 Å", "on_the_relaxed_bare_face": "each element's outermost atom lies at a depth of 0.0 Å for C and 0.2 Å for Si", "hse06_gap_eV": 3.14, "r2scan_rvv10_gap_without_spin_orbit_coupling_eV": 2.57, "spin_orbit_coupling_included": false, "bare_ionisation_energy_eV": 6.57, "bare_electron_affinity_eV": 3.43}, "film": {"formula": "LuMg", "space_group": "Pm-3m", "lattice_lengths_A": [3.71, 3.71, 3.71], "face": "(100)", "cells_in_the_ending": 1, "outer_planes_before_relaxing": "Lu, Mg at 1.9 Å", "on_the_relaxed_bare_face": "each element's outermost atom lies at a depth of 0.0 Å for Lu and 1.8 Å for Mg", "note": "The lattice lengths are the unstrained crystal's, and the bare levels the strained film's.", "bare_work_function_eV": 3.23}, "fit": "4 cells of LuMg(100) on 1 of SiC(11-20), with [011] along [1-100], in 53.6 Å² and 128 atoms; the film is strained by +1.5% and −4.1% in the plane and +1.9% along its normal", "values": {"electron_barrier_eV": 1.77, "hole_barrier_eV": 1.37, "work_of_separation_J_per_m2": 3.66, "shortest_distance_across_A": 2.23, "interface_dipole_eV": -1.98}, "standard_errors": {}, "definitions": {"electron_barrier_eV": "The substrate's conduction edge less the Fermi level.", "hole_barrier_eV": "The Fermi level less the substrate's valence edge.", "work_of_separation_J_per_m2": "The energy to part the interface into two relaxed slabs, with the film still strained.", "shortest_distance_across_A": "The shortest distance between an atom of the substrate and one of the film.", "interface_dipole_eV": "How far joining raises the film's levels against the substrate's, from where a common vacuum level puts them."}, "search": ["the learned potential PET-MAD, with D3's dispersion, relaxed 32 placings of 2 pairs of endings, and has a work of separation of 3.64 J/m² for this one", "SiC ends, before relaxing and in one cell of its face, in Si₄C₄, Si₄C₄ at 1.5 Å", "LuMg ends, before relaxing and in one cell of its face, in Lu, Mg at 1.9 Å"], "other_endings": ["in the same DFT with LuMg ending in Mg, Lu at 1.9 Å, which ranks 1.45 J/m² behind: electron barrier 1.89 eV, hole barrier 1.25 eV, dipole −1.81 eV and work of separation 2.21 J/m², with a bare work function of 3.51 eV for LuMg and Mg–C nearest across (its joined cell's furthest atom, of Mg, moved 0.69 Å)"], "bonding": "shortest distance across 2.23 Å (Lu–C, the film's atom first); contacts within 1.17 times their covalent radii and 0.7 Å of both atoms' shortest: Lu–C 7.5 per nm² at 2.23–2.26 Å, Lu–Si 3.7 per nm² at 2.80–2.82 Å", "structure": {"cell_A": [[5.324, 0.0, 0.0], [0.0, 10.063, 0.0], [0.0, 0.0, 46.08]], "symbols": "Si Si Si Si C C C C Si Si Si Si C C C C Si Si Si Si C C C C Si Si Si Si C C C C Si Si Si Si C C C C Si Si Si Si C C C C Si Si Si Si C C C C Si Si Si Si C C C C Si Si Si Si C C C C Si Si Si Si C C C C Si Si Si Si C C C C Si Si Si Si C C C C Mg Lu Mg Lu Mg Lu Mg Lu Mg Lu Mg Lu Mg Lu Mg Lu Mg Lu Mg Lu Mg Lu Mg Lu Mg Lu Mg Lu Mg Lu Mg Lu", "substrate_atoms": 96, "positions_from_the_learned_potential_A": [[2.85, 0.12, 7.28], [2.47, 5.15, 7.28], [1.08, 2.62, 7.31], [4.24, 7.65, 7.31], [2.64, 1.85, 7.04], [2.68, 6.88, 7.04], [0.9, 4.35, 7.12], [4.42, 9.38, 7.12], [0.02, 10.05, 8.55], [5.3, 5.02, 8.55], [3.54, 2.51, 8.53], [1.78, 7.54, 8.53], [5.3, 1.87, 8.57], [0.02, 6.9, 8.57], [3.55, 4.39, 8.57], [1.77, 9.42, 8.57], [2.67, 10.06, 10.14], [2.65, 5.03, 10.14], [0.88, 2.52, 10.14], [4.44, 7.55, 10.14], [2.66, 1.89, 10.11], [2.66, 6.92, 10.11], [0.87, 4.41, 10.12], [4.45, 9.44, 10.13], [0.0, 10.06, 11.66], [5.32, 5.03, 11.66], [3.55, 2.51, 11.66], [1.78, 7.54, 11.66], [5.32, 1.88, 11.66], [0.0, 6.91, 11.66], [3.55, 4.41, 11.66], [1.78, 9.44, 11.66], [2.66, 10.06, 13.2], [2.66, 5.03, 13.2], [0.89, 2.52, 13.2], [4.44, 7.55, 13.2], [2.66, 1.88, 13.2], [2.66, 6.92, 13.2], [0.89, 4.41, 13.2], [4.44, 9.44, 13.2], [0.0, 10.06, 14.73], [0.0, 5.03, 14.73], [3.55, 2.52, 14.73], [1.77, 7.55, 14.73], [0.0, 1.88, 14.73], [0.0, 6.92, 14.73], [3.55, 4.41, 14.73], [1.77, 9.44, 14.73], [2.66, 10.06, 16.27], [2.66, 5.03, 16.27], [0.89, 2.52, 16.27], [4.44, 7.55, 16.27], [2.66, 1.88, 16.27], [2.66, 6.92, 16.27], [0.89, 4.41, 16.27], [4.44, 9.44, 16.27], [0.0, 10.06, 17.81], [0.0, 5.03, 17.81], [3.55, 2.52, 17.81], [1.77, 7.55, 17.81], [0.0, 1.88, 17.81], [0.0, 6.92, 17.81], [3.55, 4.41, 17.81], [1.77, 9.44, 17.81], [2.66, 10.06, 19.34], [2.67, 5.03, 19.34], [0.88, 2.52, 19.34], [4.44, 7.55, 19.34], [2.65, 1.88, 19.34], [2.67, 6.92, 19.34], [0.89, 4.41, 19.34], [4.43, 9.44, 19.34], [5.31, 0.0, 20.88], [0.02, 5.03, 20.88], [3.54, 2.52, 20.87], [1.79, 7.55, 20.87], [5.31, 1.89, 20.87], [0.01, 6.92, 20.87], [3.56, 4.41, 20.87], [1.76, 9.44, 20.88], [2.63, 10.05, 22.43], [2.7, 5.02, 22.43], [0.85, 2.52, 22.43], [4.48, 7.55, 22.42], [2.61, 1.87, 22.41], [2.72, 6.9, 22.4], [0.92, 4.41, 22.42], [4.4, 9.44, 22.42], [5.3, 0.03, 23.96], [0.03, 5.07, 23.96], [3.52, 2.54, 23.89], [1.81, 7.57, 23.89], [5.28, 1.89, 23.91], [0.04, 6.92, 23.91], [3.62, 4.39, 23.93], [1.71, 9.42, 23.93], [0.02, 0.25, 39.04], [2.69, 0.25, 37.1], [0.03, 0.25, 35.22], [2.69, 0.25, 33.37], [0.02, 0.25, 31.48], [2.7, 0.24, 29.62], [0.07, 0.29, 27.83], [2.76, 0.22, 25.79], [0.02, 5.28, 39.04], [2.69, 5.28, 37.1], [0.03, 5.28, 35.22], [2.69, 5.28, 33.37], [0.02, 5.28, 31.48], [2.67, 5.27, 29.62], [5.31, 5.32, 27.83], [2.61, 5.27, 25.79], [2.69, 2.76, 39.04], [0.03, 2.76, 37.1], [2.69, 2.76, 35.22], [0.02, 2.76, 33.37], [2.69, 2.76, 31.48], [0.04, 2.77, 29.65], [2.73, 2.75, 27.78], [0.08, 2.84, 25.96], [2.69, 7.79, 39.04], [0.03, 7.79, 37.1], [2.69, 7.79, 35.22], [0.02, 7.79, 33.37], [2.69, 7.79, 31.48], [0.01, 7.8, 29.65], [2.65, 7.79, 27.8], [5.3, 7.88, 25.97]], "relaxed_positions_A": [[2.85, 0.12, 7.28], [2.47, 5.15, 7.28], [1.08, 2.62, 7.31], [4.24, 7.65, 7.31], [2.64, 1.85, 7.04], [2.68, 6.88, 7.04], [0.9, 4.35, 7.12], [4.42, 9.38, 7.12], [0.02, 10.05, 8.55], [5.3, 5.02, 8.55], [3.54, 2.51, 8.53], [1.78, 7.54, 8.53], [5.3, 1.87, 8.57], [0.02, 6.9, 8.57], [3.55, 4.39, 8.57], [1.77, 9.42, 8.57], [2.67, 10.06, 10.14], [2.65, 5.03, 10.14], [0.88, 2.52, 10.14], [4.44, 7.55, 10.14], [2.66, 1.89, 10.11], [2.66, 6.92, 10.11], [0.87, 4.41, 10.12], [4.45, 9.44, 10.13], [0.0, 10.06, 11.66], [5.32, 5.03, 11.66], [3.55, 2.51, 11.66], [1.78, 7.54, 11.66], [5.32, 1.88, 11.66], [0.0, 6.91, 11.66], [3.55, 4.41, 11.66], [1.78, 9.44, 11.66], [2.66, 10.06, 13.2], [2.66, 5.03, 13.2], [0.89, 2.52, 13.2], [4.44, 7.55, 13.2], [2.66, 1.88, 13.2], [2.66, 6.92, 13.2], [0.89, 4.41, 13.2], [4.44, 9.44, 13.2], [0.0, 10.06, 14.73], [0.0, 5.03, 14.73], [3.55, 2.52, 14.73], [1.77, 7.55, 14.73], [0.0, 1.88, 14.73], [0.0, 6.92, 14.73], [3.55, 4.41, 14.73], [1.77, 9.44, 14.73], [2.66, 10.06, 16.27], [2.66, 5.03, 16.27], [0.89, 2.52, 16.27], [4.44, 7.55, 16.27], [2.66, 1.88, 16.27], [2.66, 6.92, 16.27], [0.89, 4.41, 16.27], [4.44, 9.44, 16.27], [0.0, 10.06, 17.81], [0.0, 5.03, 17.81], [3.55, 2.52, 17.81], [1.77, 7.55, 17.81], [0.0, 1.88, 17.81], [0.0, 6.92, 17.81], [3.55, 4.41, 17.81], [1.77, 9.44, 17.81], [2.66, 10.06, 19.34], [2.67, 5.03, 19.34], [0.88, 2.52, 19.35], [4.44, 7.55, 19.35], [2.66, 1.89, 19.35], [2.67, 6.92, 19.34], [0.89, 4.41, 19.35], [4.43, 9.44, 19.35], [5.31, 0.01, 20.89], [0.01, 5.04, 20.89], [3.54, 2.52, 20.88], [1.78, 7.55, 20.88], [5.31, 1.89, 20.88], [0.01, 6.92, 20.88], [3.56, 4.41, 20.88], [1.77, 9.44, 20.88], [2.63, 10.06, 22.42], [2.69, 5.03, 22.42], [0.86, 2.53, 22.43], [4.47, 7.56, 22.43], [2.62, 1.88, 22.42], [2.71, 6.91, 22.42], [0.92, 4.41, 22.42], [4.41, 9.44, 22.42], [5.31, 0.03, 23.99], [0.03, 5.06, 23.99], [3.52, 2.56, 23.91], [1.81, 7.59, 23.9], [5.29, 1.89, 23.93], [0.04, 6.93, 23.93], [3.6, 4.41, 23.92], [1.73, 9.44, 23.93], [0.02, 0.19, 39.15], [2.68, 0.19, 37.21], [0.02, 0.19, 35.33], [2.68, 0.19, 33.48], [0.02, 0.19, 31.59], [2.69, 0.18, 29.7], [0.06, 0.22, 27.9], [2.78, 0.17, 25.76], [0.02, 5.22, 39.15], [2.68, 5.23, 37.21], [0.02, 5.22, 35.33], [2.68, 5.23, 33.48], [0.02, 5.23, 31.59], [2.66, 5.21, 29.7], [5.29, 5.25, 27.89], [2.57, 5.2, 25.76], [2.68, 2.71, 39.15], [0.02, 2.71, 37.21], [2.68, 2.71, 35.33], [0.02, 2.71, 33.48], [2.68, 2.71, 31.59], [0.04, 2.72, 29.72], [2.74, 2.69, 27.85], [0.08, 2.76, 25.99], [2.68, 7.74, 39.15], [0.02, 7.74, 37.21], [2.68, 7.74, 35.33], [0.02, 7.74, 33.48], [2.68, 7.74, 31.59], [-0.01, 7.75, 29.72], [2.62, 7.73, 27.85], [5.27, 7.79, 25.99]], "largest_force_eV_per_A": 0.014}, "run_times": ["structure search with the learned potential PET-MAD and D3 (128 atoms): 363 s on 16 vCPUs (AMD EPYC).", "r²SCAN+rVV10 potentials and edges of a bulk crystal in our DFT code (8 atoms): 9 s on 16 vCPUs (AMD EPYC).", "HSE06 band edges of a bulk crystal in our DFT code (8 atoms): 6 s on 16 vCPUs (AMD EPYC).", "r²SCAN+rVV10 relaxation of a slab in our DFT code, 4 runs (32 to 128 atoms): 32 to 1,479 s each on 16 vCPUs (AMD EPYC, Intel Xeon).", "r²SCAN+rVV10 single point of a slab in our DFT code, 4 runs (32 to 128 atoms): 73 to 711 s each on 16 vCPUs (Intel Xeon).", "r²SCAN+rVV10 relaxation of a slab in our DFT code (96 atoms): 89 s on 16 vCPUs (Intel Xeon).", "r²SCAN+rVV10 single point of a slab in our DFT code (96 atoms): 78 s on 16 vCPUs (Intel Xeon)."]}